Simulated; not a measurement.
{"material": "P6₃/mmc AuSn(10-11) on P2₁3 RuSi(100)", "family": "metals on semiconductors and insulators", "design": {"substrate": "RuSi", "film": "AuSn", "fit": 1}, "method": "One abrupt interface between two stoichiometric slabs in vacuum, at 0 K, with the film strained to the substrate. Indices are on the axes of each space group's standard setting. Each crystal was relaxed beforehand in r²SCAN+rVV10 in VASP. The learned potential PET-MAD ranked its faces and endings, and with D3 chose the arrangement, and but for magnetic metals and some other magnets set the film's thinning and inner displacements and each slab's far face, which DFT holds as they are. r²SCAN+rVV10 in our DFT code (PAW, 480 eV, dipole correction) relaxed up to 6 Å on each side of the interface, and the same atoms of each slab alone, for up to three pairs of endings. The values are those of the pair with the highest work of separation less the cost of its two cuts, which is the potential's less what the bare slabs gain in DFT. That pair's bare film is then compared, by its shape, with a table, made once beforehand, of the substrates that this library's calculations relaxed for the same cut of its face. Here the most like of them lies clearly above the lowest in a cell that tiles this one, of those with no more paired anions. So the film is also started from that lowest slab, strained to fit, and relaxed and run in the same way as the search's. It ends 0.07 J/m² lower, so the work of separation, the film's bare levels and the dipole are that film's. Band edges are those of the unstrained bulk crystals in HSE06, plus any spin–orbit shift, lined up by the atoms' potentials in each slab's middle, and followed to the interface along any field there. The spin–orbit shifts of RuSi are HSE06's own, on that build. They're how far the whole zone's edges move, against the mean potential, when the coupling is turned on.", "check_against_measurements": {"summary": "The barriers were compared with published measurements on 249 pairs, whatever face was measured and with a pair's two barriers related by its measured gap, and were 0.45 eV off for electrons and 0.53 for holes (root mean square), with the largest misses on wide gaps. Their differences between two substrates under one metal beat predicting none, though for electrons only narrowly without the gaps of over 5 eV, but those between two metals on one substrate didn't: they were 0.44 eV off against 0.38, though 70% of those measured at 0.2 eV or more had the right sign. The works were compared with those of 62 pairs, mostly from liquid drops on ceramics or glass and then raised by 28% (the median by which the solid metals' calculated surface energies exceed their liquids' measured surface tensions), and were 0.76 J/m² too high on average, most of all on nitrides, SiC and diamond, and their differences were worse than predicting none (1.04 against 0.54 J/m²). The dipole is unchecked. Where two metals' barriers were calculated to differ by 0.65 eV or more, the measured difference was typically a third of that, so a ranking of metals is the calculation's, and may not hold in real contacts. The 25 electron barriers that were calculated at 0.6 eV or less, with 1.5 eV or more for holes, were 0.5 eV too low on average. About a fifth of the library was added after this comparison: most of its magnets, ordered alloys and semimetals, every crystal of over 24 atoms, and those with Pr, Nd or a noble gas. Eleven electron barriers with those metals, seven of them Cr's, were then 0.77 eV off, or 0.43 without Cr on BN, which was 2.2 eV too low. Three more were stopped unfinished.", "properties": {"electron barrier": {"bar": "missed, with an error in a change of substrate of 0.63 eV, against a bar of 0.40 and 1.31 for predicting no change", "least_change_taken_as_resolved": "0.65 eV"}, "hole barrier": {"bar": "missed, with an error in a change of substrate of 0.80 eV, against a bar of 0.40 and 1.71 for predicting no change", "least_change_taken_as_resolved": "0.8 eV"}}, "failed": {"a barrier's change between two metals on one substrate": "an error of 0.44 eV, against a bar of 0.40 and 0.38 for predicting no change", "work of separation": "an error in a change of 1.04 J/m², against a bar of 0.45 and 0.54 for predicting no change"}}, "known_limit": "Against measurements of liquid metals on crystals with a gap, this method's works of separation did worse than predicting no change. They are those of ideal, clean faces, and can be many times the measured ones, above all on diamond, SiC and nitrides.", "warnings": ["Nothing tests how far the two crystals would react in time, or whether this interface could be grown. Other faces, endings or oxygen contents can give very different values."], "caution": "Some of these results are doubtful; see the notes after them.", "substrate": {"formula": "RuSi", "space_group": "P2_13", "lattice_lengths_A": [4.701, 4.701, 4.701], "face": "(100)", "cells_in_the_ending": 1, "outer_planes_before_relaxing": "RuSi, RuSi at 1.1 Å, RuSi at 2.4 Å", "on_the_relaxed_bare_face": "each element's outermost atom lies at a depth of 0.0 Å for Ru and 0.0 Å for Si", "hse06_gap_eV": 0.64, "r2scan_rvv10_gap_without_spin_orbit_coupling_eV": 0.3, "spin_orbit_coupling_included": true, "bare_ionisation_energy_eV": 4.93, "bare_electron_affinity_eV": 4.29}, "film": {"formula": "AuSn", "space_group": "P6_3/mmc", "lattice_lengths_A": [4.334, 4.334, 5.586], "face": "(10-11)", "cells_in_the_ending": 1, "outer_planes_before_relaxing": "Au, AuSn at 1.4 Å, Sn at 1.8 Å", "on_the_relaxed_bare_face": "each element's outermost atom lies at a depth of 0.0 Å for Sn and 0.7 Å for Au", "note": "The lattice lengths are the unstrained crystal's, and the bare levels the strained film's.", "bare_work_function_eV": 4.32}, "fit": "3 cells of AuSn(10-11) on 4 of RuSi(100), with [1-10-1] along [010], in 88.4 Å² and 208 atoms; the film is strained by +2.3% and −1.2% in the plane and −0.5% along its normal", "values": {"electron_barrier_eV": 0.41, "hole_barrier_eV": 0.23, "work_of_separation_J_per_m2": 2.34, "shortest_distance_across_A": 2.54, "interface_dipole_eV": -0.38}, "standard_errors": {"electron_barrier_eV": 0.2, "hole_barrier_eV": 0.2, "work_of_separation_J_per_m2": 0.02, "shortest_distance_across_A": 0.03, "interface_dipole_eV": 0.2}, "definitions": {"electron_barrier_eV": "The substrate's conduction edge less the Fermi level.", "hole_barrier_eV": "The Fermi level less the substrate's valence edge.", "work_of_separation_J_per_m2": "The energy to part the interface into two relaxed slabs, with the film still strained.", "shortest_distance_across_A": "The shortest distance between an atom of the substrate and one of the film.", "interface_dipole_eV": "How far joining raises the film's levels against the substrate's, from where a common vacuum level puts them.", "standard_errors": "Rough allowances for tied endings or joined cells, a field in a slab, charge in r²SCAN's bands or a semimetal's gap on the k-mesh. They aren't statistical, and leave out the method's own error."}, "search": ["the learned potential PET-MAD, with D3's dispersion, relaxed 64 placings of 2 pairs of endings, and has a work of separation of 2.56 J/m² for this one, against its own bare slabs", "RuSi ends, before relaxing and in one cell of its face, in RuSi, RuSi at 1.1 Å, RuSi at 2.4 Å", "AuSn ends, before relaxing and in one cell of its face, in Au, AuSn at 1.4 Å, Sn at 1.8 Å"], "other_endings": ["with AuSn ending in AuSn, Sn at 0.5 Å, Au at 1.8 Å, the search's own cells rank 0.03 J/m² behind in the same DFT, and that pair was taken no further", "another pair of endings ties with the first, in this ranking or in the potential's alone, so its values could have come first"], "bonding": "shortest distance across 2.54 Å (Au–Si, the film's atom first); contacts within 1.17 times their covalent radii and 0.7 Å of both atoms' shortest: Au–Si 7.9 per nm² at 2.54–2.72 Å, Sn–Ru 9.0 per nm² at 2.67–3.33 Å, Au–Ru 13.6 per nm² at 2.79–3.21 Å, Sn–Si 1.1 per nm² at 2.91 Å", "structure": {"cell_A": [[9.402, 0.0, 0.0], [0.0, 9.402, 0.0], [0.0, 0.0, 48.0]], "symbols": "Ru Si Si Ru Ru Si Si Ru Ru Si Si Ru Ru Si Si Ru Ru Si Si Ru Ru Si Si Ru Ru Si Si Ru Ru Si Si Ru Ru Si Si Ru Ru Si Si Ru Ru Si Si Ru Ru Si Si Ru Ru Si Si Ru Ru Si Si Ru Ru Si Si Ru Ru Si Si Ru Ru Si Si Ru Ru Si Si Ru Ru Si Si Ru Ru Si Si Ru Ru Si Si Ru Ru Si Si Ru Ru Si Si Ru Ru Si Si Ru Ru Si Si Ru Ru Si Si Ru Ru Si Si Ru Ru Si Si Ru Ru Si Si Ru Ru Si Si Ru Ru Si Si Ru Ru Si Si Ru Ru Si Si Ru Ru Si Si Ru Ru Si Si Ru Ru Si Si Ru Ru Si Si Ru Ru Si Si Ru Ru Si Si Ru Ru Si Si Ru Sn Au Sn Au Sn Au Sn Au Sn Au Sn Au Sn Au Sn Au Sn Au Sn Au Sn Au Sn Au Sn Au Sn Au Sn Au Sn Au Sn Au Sn Au Sn Au Sn Au Sn Au Sn Au Sn Au Sn Au", "substrate_atoms": 160, "positions_from_the_learned_potential_A": [[0.49, 2.01, 7.1], [2.88, 2.8, 7.13], [0.42, 4.34, 7.83], [2.85, 0.48, 7.98], [1.84, 2.91, 9.32], [4.28, 1.94, 9.32], [1.95, 0.43, 10.2], [4.15, 4.15, 10.34], [0.55, 1.79, 11.56], [2.77, 2.77, 11.71], [0.41, 4.29, 12.53], [2.92, 0.56, 12.68], [1.79, 2.92, 13.9], [4.29, 1.94, 14.05], [1.94, 0.41, 14.88], [4.14, 4.14, 15.03], [0.56, 1.79, 16.25], [2.76, 2.76, 16.4], [0.41, 4.29, 17.23], [2.92, 0.56, 17.38], [1.79, 2.92, 18.6], [4.29, 1.94, 18.75], [1.94, 0.41, 19.58], [4.14, 4.14, 19.73], [0.56, 1.79, 20.95], [2.76, 2.76, 21.1], [0.41, 4.29, 21.93], [2.92, 0.56, 22.08], [1.79, 2.92, 23.3], [4.29, 1.94, 23.46], [1.93, 0.42, 24.28], [4.13, 4.14, 24.42], [0.56, 1.81, 25.66], [2.75, 2.8, 25.83], [0.4, 4.26, 26.63], [2.87, 0.59, 26.7], [1.79, 2.87, 28.06], [4.23, 1.96, 28.26], [1.85, 0.43, 28.82], [4.17, 4.3, 29.2], [0.49, 6.71, 7.1], [2.88, 7.5, 7.13], [0.42, 9.04, 7.83], [2.85, 5.18, 7.98], [1.84, 7.62, 9.32], [4.28, 6.64, 9.32], [1.95, 5.13, 10.2], [4.15, 8.85, 10.34], [0.55, 6.49, 11.56], [2.77, 7.47, 11.71], [0.41, 8.99, 12.53], [2.92, 5.27, 12.68], [1.79, 7.62, 13.9], [4.29, 6.64, 14.05], [1.94, 5.11, 14.88], [4.14, 8.84, 15.03], [0.56, 6.49, 16.25], [2.76, 7.46, 16.4], [0.41, 8.99, 17.23], [2.92, 5.27, 17.38], [1.79, 7.62, 18.6], [4.29, 6.64, 18.75], [1.94, 5.11, 19.58], [4.14, 8.84, 19.73], [0.56, 6.49, 20.95], [2.76, 7.46, 21.1], [0.41, 8.99, 21.93], [2.92, 5.27, 22.08], [1.79, 7.62, 23.3], [4.29, 6.64, 23.46], [1.93, 5.12, 24.27], [4.14, 8.84, 24.43], [0.57, 6.48, 25.65], [2.76, 7.47, 25.79], [0.39, 9.0, 26.68], [2.91, 5.25, 26.74], [1.82, 7.54, 28.01], [4.3, 6.64, 28.17], [1.69, 5.2, 28.79], [4.2, 8.99, 29.02], [5.19, 2.01, 7.1], [7.59, 2.8, 7.13], [5.12, 4.34, 7.83], [7.55, 0.48, 7.98], [6.54, 2.91, 9.32], [8.98, 1.94, 9.32], [6.65, 0.43, 10.2], [8.85, 4.15, 10.34], [5.25, 1.79, 11.56], [7.47, 2.77, 11.71], [5.11, 4.29, 12.53], [7.62, 0.56, 12.68], [6.49, 2.92, 13.9], [8.99, 1.94, 14.05], [6.64, 0.41, 14.88], [8.84, 4.14, 15.03], [5.27, 1.79, 16.25], [7.46, 2.76, 16.4], [5.11, 4.29, 17.23], [7.62, 0.56, 17.38], [6.49, 2.92, 18.6], [8.99, 1.94, 18.75], [6.64, 0.41, 19.58], [8.84, 4.14, 19.73], [5.27, 1.79, 20.95], [7.46, 2.76, 21.1], [5.11, 4.29, 21.93], [7.62, 0.56, 22.08], [6.49, 2.92, 23.3], [8.99, 1.94, 23.46], [6.63, 0.42, 24.27], [8.85, 4.14, 24.41], [5.24, 1.81, 25.65], [7.42, 2.82, 25.77], [5.09, 4.25, 26.64], [7.56, 0.61, 26.64], [6.48, 2.85, 28.03], [8.94, 2.0, 28.05], [6.45, 0.45, 28.76], [8.81, 4.31, 29.12], [5.19, 6.71, 7.1], [7.59, 7.5, 7.13], [5.12, 9.04, 7.83], [7.55, 5.18, 7.98], [6.54, 7.62, 9.32], [8.98, 6.64, 9.32], [6.65, 5.13, 10.2], [8.85, 8.85, 10.34], [5.25, 6.49, 11.56], [7.47, 7.47, 11.71], [5.11, 8.99, 12.53], [7.62, 5.27, 12.68], [6.49, 7.62, 13.9], [8.99, 6.64, 14.05], [6.64, 5.11, 14.88], [8.84, 8.84, 15.03], [5.27, 6.49, 16.25], [7.46, 7.46, 16.4], [5.11, 8.99, 17.23], [7.62, 5.27, 17.38], [6.49, 7.62, 18.6], [8.99, 6.64, 18.75], [6.64, 5.11, 19.58], [8.84, 8.84, 19.73], [5.27, 6.49, 20.95], [7.46, 7.46, 21.1], [5.11, 8.99, 21.93], [7.62, 5.27, 22.08], [6.49, 7.62, 23.3], [8.99, 6.64, 23.46], [6.63, 5.11, 24.26], [8.86, 8.85, 24.43], [5.26, 6.46, 25.63], [7.46, 7.46, 25.74], [5.08, 9.0, 26.64], [7.6, 5.25, 26.7], [6.5, 7.55, 27.9], [8.97, 6.68, 28.14], [6.44, 5.19, 28.79], [8.82, 9.0, 28.97], [3.28, 3.19, 40.9], [3.02, 6.07, 40.61], [5.7, 5.62, 40.56], [1.19, 4.25, 39.23], [2.93, 6.0, 37.8], [5.77, 5.71, 37.65], [5.5, 8.56, 37.49], [4.11, 4.04, 36.09], [5.97, 5.9, 34.86], [2.44, 2.44, 34.5], [2.19, 5.24, 34.28], [3.88, 7.0, 33.14], [2.33, 3.71, 31.18], [3.03, 6.61, 30.47], [5.41, 5.43, 31.46], [0.48, 1.88, 30.48], [6.41, 0.06, 40.9], [6.16, 2.94, 40.61], [8.83, 2.49, 40.56], [4.32, 1.11, 39.23], [6.06, 2.86, 37.8], [8.91, 2.57, 37.65], [8.63, 5.43, 37.49], [7.24, 0.91, 36.09], [9.05, 2.66, 34.78], [5.6, 8.71, 34.49], [5.24, 2.09, 34.41], [7.05, 3.8, 33.18], [5.32, 8.75, 31.41], [4.78, 2.72, 31.76], [7.26, 2.54, 30.62], [2.93, 0.74, 31.25], [0.14, 6.33, 40.9], [9.29, 9.21, 40.61], [2.57, 8.76, 40.56], [7.45, 7.38, 39.23], [9.2, 9.13, 37.8], [2.64, 8.84, 37.65], [2.36, 2.29, 37.49], [0.97, 7.18, 36.09], [2.79, 9.01, 34.81], [8.78, 5.55, 34.51], [8.4, 8.38, 34.35], [0.84, 0.65, 33.13], [9.18, 5.13, 31.75], [7.88, 0.01, 31.74], [0.88, 8.08, 31.03], [7.56, 6.82, 30.39]], "relaxed_positions_A": [[0.49, 2.01, 7.1], [2.88, 2.8, 7.13], [0.42, 4.34, 7.83], [2.85, 0.48, 7.98], [1.84, 2.91, 9.32], [4.28, 1.94, 9.32], [1.95, 0.43, 10.2], [4.15, 4.15, 10.34], [0.55, 1.79, 11.56], [2.77, 2.77, 11.71], [0.41, 4.29, 12.53], [2.92, 0.56, 12.68], [1.79, 2.92, 13.9], [4.29, 1.94, 14.05], [1.94, 0.41, 14.88], [4.14, 4.14, 15.03], [0.56, 1.79, 16.25], [2.76, 2.76, 16.4], [0.41, 4.29, 17.23], [2.92, 0.56, 17.38], [1.79, 2.92, 18.6], [4.29, 1.94, 18.75], [1.94, 0.41, 19.58], [4.14, 4.14, 19.73], [0.56, 1.79, 20.95], [2.76, 2.76, 21.1], [0.41, 4.29, 21.93], [2.92, 0.56, 22.08], [1.79, 2.92, 23.3], [4.29, 1.94, 23.46], [1.94, 0.41, 24.29], [4.13, 4.13, 24.42], [0.55, 1.8, 25.64], [2.76, 2.78, 25.81], [0.43, 4.27, 26.63], [2.89, 0.58, 26.72], [1.8, 2.86, 28.01], [4.25, 1.94, 28.29], [1.86, 0.39, 28.85], [4.14, 4.26, 29.24], [0.49, 6.71, 7.1], [2.88, 7.5, 7.13], [0.42, 9.04, 7.83], [2.85, 5.18, 7.98], [1.84, 7.62, 9.32], [4.28, 6.64, 9.32], [1.95, 5.13, 10.2], [4.15, 8.85, 10.34], [0.55, 6.49, 11.56], [2.77, 7.47, 11.71], [0.41, 8.99, 12.53], [2.92, 5.27, 12.68], [1.79, 7.62, 13.9], [4.29, 6.64, 14.05], [1.94, 5.11, 14.88], [4.14, 8.84, 15.03], [0.56, 6.49, 16.25], [2.76, 7.46, 16.4], [0.41, 8.99, 17.23], [2.92, 5.27, 17.38], [1.79, 7.62, 18.6], [4.29, 6.64, 18.75], [1.94, 5.11, 19.58], [4.14, 8.84, 19.73], [0.56, 6.49, 20.95], [2.76, 7.46, 21.1], [0.41, 8.99, 21.93], [2.92, 5.27, 22.08], [1.79, 7.62, 23.3], [4.29, 6.64, 23.46], [1.94, 5.11, 24.28], [4.14, 8.83, 24.43], [0.57, 6.48, 25.65], [2.76, 7.46, 25.8], [0.4, 8.99, 26.68], [2.93, 5.25, 26.76], [1.81, 7.53, 28.0], [4.3, 6.62, 28.2], [1.74, 5.17, 28.83], [4.21, 8.98, 29.06], [5.19, 2.01, 7.1], [7.59, 2.8, 7.13], [5.12, 4.34, 7.83], [7.55, 0.48, 7.98], [6.54, 2.91, 9.32], [8.98, 1.94, 9.32], [6.65, 0.43, 10.2], [8.85, 4.15, 10.34], [5.25, 1.79, 11.56], [7.47, 2.77, 11.71], [5.11, 4.29, 12.53], [7.62, 0.56, 12.68], [6.49, 2.92, 13.9], [8.99, 1.94, 14.05], [6.64, 0.41, 14.88], [8.84, 4.14, 15.03], [5.27, 1.79, 16.25], [7.46, 2.76, 16.4], [5.11, 4.29, 17.23], [7.62, 0.56, 17.38], [6.49, 2.92, 18.6], [8.99, 1.94, 18.75], [6.64, 0.41, 19.58], [8.84, 4.14, 19.73], [5.27, 1.79, 20.95], [7.46, 2.76, 21.1], [5.11, 4.29, 21.93], [7.62, 0.56, 22.08], [6.49, 2.92, 23.3], [8.99, 1.94, 23.46], [6.63, 0.42, 24.28], [8.85, 4.14, 24.41], [5.24, 1.81, 25.65], [7.43, 2.81, 25.79], [5.11, 4.26, 26.64], [7.57, 0.6, 26.67], [6.48, 2.86, 28.04], [8.96, 1.97, 28.06], [6.46, 0.43, 28.79], [8.83, 4.28, 29.12], [5.19, 6.71, 7.1], [7.59, 7.5, 7.13], [5.12, 9.04, 7.83], [7.55, 5.18, 7.98], [6.54, 7.62, 9.32], [8.98, 6.64, 9.32], [6.65, 5.13, 10.2], [8.85, 8.85, 10.34], [5.25, 6.49, 11.56], [7.47, 7.47, 11.71], [5.11, 8.99, 12.53], [7.62, 5.27, 12.68], [6.49, 7.62, 13.9], [8.99, 6.64, 14.05], [6.64, 5.11, 14.88], [8.84, 8.84, 15.03], [5.27, 6.49, 16.25], [7.46, 7.46, 16.4], [5.11, 8.99, 17.23], [7.62, 5.27, 17.38], [6.49, 7.62, 18.6], [8.99, 6.64, 18.75], [6.64, 5.11, 19.58], [8.84, 8.84, 19.73], [5.27, 6.49, 20.95], [7.46, 7.46, 21.1], [5.11, 8.99, 21.93], [7.62, 5.27, 22.08], [6.49, 7.62, 23.3], [8.99, 6.64, 23.46], [6.64, 5.11, 24.28], [8.85, 8.83, 24.43], [5.26, 6.46, 25.63], [7.46, 7.45, 25.76], [5.1, 9.01, 26.65], [7.62, 5.25, 26.73], [6.49, 7.55, 27.92], [8.97, 6.65, 28.19], [6.44, 5.18, 28.83], [8.81, 8.97, 29.0], [3.17, 3.24, 40.97], [2.92, 6.12, 40.68], [5.6, 5.66, 40.64], [1.08, 4.29, 39.31], [2.82, 6.04, 37.88], [5.67, 5.75, 37.72], [5.39, 8.6, 37.57], [4.0, 4.09, 36.16], [5.89, 5.89, 34.91], [2.36, 2.42, 34.66], [2.11, 5.21, 34.29], [3.79, 7.03, 33.19], [2.33, 3.67, 31.3], [3.01, 6.67, 30.47], [5.34, 5.46, 31.51], [0.55, 1.87, 30.43], [6.31, 0.1, 40.97], [6.05, 2.98, 40.68], [8.73, 2.53, 40.64], [4.22, 1.15, 39.31], [5.96, 2.9, 37.88], [8.8, 2.61, 37.72], [8.53, 5.47, 37.57], [7.14, 0.95, 36.16], [8.96, 2.68, 34.83], [5.54, 8.7, 34.57], [5.14, 2.09, 34.41], [6.99, 3.88, 33.23], [5.34, 8.75, 31.47], [4.81, 2.68, 31.73], [7.32, 2.54, 30.68], [2.94, 0.68, 31.3], [0.04, 6.37, 40.97], [9.19, 9.25, 40.68], [2.46, 8.8, 40.64], [7.35, 7.42, 39.31], [9.09, 9.17, 37.88], [2.54, 8.88, 37.72], [2.26, 2.33, 37.57], [0.87, 7.22, 36.16], [2.7, 9.0, 34.86], [8.74, 5.6, 34.52], [8.36, 8.47, 34.4], [0.8, 0.76, 33.13], [9.17, 5.18, 31.73], [7.88, 0.02, 31.79], [0.83, 8.07, 31.14], [7.46, 6.86, 30.44]], "largest_force_eV_per_A": 0.059}, "notes_on_the_results": {"warnings": ["Alone, the slab of RuSi has states deep in its gap, as a face that isn't fully reconstructed does. Its bare levels, the dipole and the work may therefore be far from a real surface's, and so may the line-up where the crystals hardly bond.", "The Fermi level has reached r²SCAN's own valence band, whose carriers hold it back, so the barriers are less sure. The edges are read just behind the relaxed atoms.", "The joined cell has rearranged, moving an atom of Au in AuSn by 2.1 Å, and another search could end elsewhere.", "Alone, the slab of AuSn has rearranged, moving an atom of Sn by 3.1 Å. Its bare levels are that slab's, and the work is measured against it.", "The joined cell is the search's own, and wasn't started again from the lower bare film, so it may not be the lowest. A lower one would have a higher work, and could have another line-up and dipole.", "The comparison with measurements had each search's own bare slabs and joined cell, so it doesn't test a work that is found this way.", "The comparison with measurements had no search of the whole zone, and took every spin–orbit shift from r²SCAN, so it doesn't test how the edges of RuSi are found here."]}, "run_times": ["structure search with the learned potential PET-MAD and D3 (208 atoms): 394 s on 16 vCPUs (Intel Xeon).", "r²SCAN+rVV10 potentials and edges of a bulk crystal in our DFT code (8 atoms): 6 s on 16 vCPUs (AMD EPYC).", "HSE06 band edges of a bulk crystal in our DFT code (8 atoms): 9 s on 16 vCPUs (AMD EPYC).", "r²SCAN+rVV10 relaxation of a slab in our DFT code, 5 runs (48 to 208 atoms): 54 to 896 s each on 16 vCPUs (AMD EPYC, Intel Xeon).", "r²SCAN+rVV10 single point of a slab in our DFT code, 2 runs (208 atoms): 385 to 598 s each on 60 vCPUs (Intel Xeon).", "r²SCAN+rVV10 single point of a slab in our DFT code, 3 runs (48 to 160 atoms): 87 to 339 s each on 16 vCPUs (AMD EPYC).", "r²SCAN+rVV10 relaxation of the film that starts from the table's slab in our DFT code (48 atoms): 257 s on 16 vCPUs (Intel Xeon).", "r²SCAN+rVV10 single point of the film that starts from the table's slab in our DFT code (48 atoms): 186 s on 16 vCPUs (Intel Xeon).", "HSE06 band edges of RuSi, at listed points and over the zone, in our DFT code (8 atoms): 16 s on 16 vCPUs (Intel Xeon).", "HSE06 band edges of RuSi over the zone, without and with spin–orbit coupling, each started from r²SCAN, in our DFT code (8 atoms): 74 s on 16 vCPUs (Intel Xeon)."]}